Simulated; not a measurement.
{"formula": "La4Ni2GaGe4", "space_group": "C2/m", "property": "plasma frequency and Fermi velocity", "method": {"name": "r²SCAN", "program": "The DFT code and BoltzTraP2 26.3.1", "known_error": "In our tests on 28 metals, its plasma frequencies missed the measured ones by 13% in the median and were mostly too high, most of all in the magnets Fe and FeSn, at 1.7 and 2.6 times the measured."}, "notes": ["BoltzTraP2 interpolated the bands from 1690 irreducible k-points. The sums over the Fermi surface are at 300 K, without spin–orbit coupling. The plasma frequency is Drude's, unscreened. All electrons are taken to have one mean free path λ, which isn't calculated. Correlations that make electrons heavier are left out."], "structure": {"cell": {"a": 16.245, "b": 4.347, "c": 7.207, "beta": 106.1}, "sites": [["La", "4i", 0.3501, 0, 0.0546], ["La", "4i", 0.4086, 0, 0.6292], ["Ni", "4i", 0.2088, 0, 0.6529], ["Ga", "2a", 0, 0, 0], ["Ge", "4i", 0.0616, 0, 0.6565], ["Ge", "4i", 0.2227, 0, 0.3106]], "relaxed_in": "r²SCAN", "starting_structure": "a guess, made by putting other elements into a structure that a learned potential had relaxed, and scaling its cell"}, "values": {"plasma_frequency_eV": 2.25, "rms_fermi_velocity_1e5_m_per_s": 3.02, "resistivity_times_mean_free_path_1e-16_ohm_m2": 32.0, "lowest_plasma_frequency_eV": 1.83, "highest_plasma_frequency_eV": 2.76, "resistivity_times_mean_free_path_along_best_axis_1e-16_ohm_m2": 23.2, "resistivity_times_mean_free_path_along_worst_axis_1e-16_ohm_m2": 44.3}, "ground_state": {"method": "r²SCAN", "program": "dft", "energy_above_hull_meV_per_atom": 64, "magnetic_order": "none"}, "notes_on_the_results": {"notes": ["The plasma frequency is 2.76 eV along b, 2.04 normal to the ab plane and 1.83 along a, with a root mean square of 2.25. On their own k-mesh, these sums have 0.47 states per eV and atom at the Fermi level.", "The resistivity times λ is 23.2 × 10⁻¹⁶ Ω m² along b, 35.5 at 7° from the normal to the ab plane and 44.3 at 7° from a, with a harmonic mean of 32.0."]}, "run_times": {"this_property": ["r²SCAN single point with band energies, 8 runs (11 atoms, 200 k-points): from 12 s (bands at 95 k-points) to 45 s (bands at 845 k-points) on 16 vCPUs (AMD EPYC), summing to 4.1 min.", "BoltzTraP2, band interpolation and Boltzmann transport, 4 runs (11 atoms, 6 bands): from 2 s (95 irreducible k-points) to 13 s (1,690 irreducible k-points) on 4 vCPUs (AMD EPYC), summing to 22 s.", "Together these used 67 vCPU-minutes."]}}